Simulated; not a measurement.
{"material": "P6₃/mmc Pr(0001) on P6₃/mmc InSe(0001)", "family": "metals on semiconductors and insulators", "design": {"substrate": "InSe", "film": "Pr", "fit": 1}, "method": "Our DFT code. r²SCAN+rVV10 with PAW at 480 eV and a dipole correction, on two stoichiometric slabs that meet at one interface, in vacuum. A metal's slab is about 12 Å thick, and another's about 18 to 22 Å, or less in the densest crystals. The learned potential PET-MAD, with D3, thins the strained film, relaxes each slab's far face, and searches the placings of a few stored endings. It moves a magnetic metal, and some other magnets, only as a whole, and those thin as a usual metal does. For up to three pairs of endings, DFT then relaxes up to 6 Å on each side of the interface, with the rest of the film rigid, and the same atoms of each slab alone. The values are those of the pair with the highest work of separation less the cost of its two cuts, which is the potential's less what the bare slabs gain in DFT. Band edges are the unstrained bulk crystals' in HSE06, plus spin–orbit shifts from r²SCAN in VASP where an element is as heavy as Cu (in a magnet, only with Se, Br, Te or I). They are lined up by the atoms' potentials in each slab's middle, and followed to the interface along any field there. Where a metal's carriers enter r²SCAN's own bands, they are read just behind the relaxed atoms. The crystals were relaxed once beforehand in VASP's r²SCAN+rVV10, and PET-MAD ranked their faces.", "check_against_measurements": {"summary": "The barriers were compared with published measurements on 249 pairs, whatever face was measured and with a pair's two barriers related by its measured gap, and were 0.45 eV off for electrons and 0.53 for holes (root mean square), with the largest misses on wide gaps. Their differences between two substrates under one metal beat predicting none, though for electrons only narrowly without the gaps of over 5 eV, but those between two metals on one substrate didn't: they were 0.44 eV off against 0.38, though 70% of those measured at 0.2 eV or more had the right sign. The works were compared with those of 62 pairs, mostly from liquid drops on ceramics or glass and then raised by 28% (the median by which the solid metals' calculated surface energies exceed their liquids' measured surface tensions), and were 0.76 J/m² too high on average, most of all on nitrides, SiC and diamond, and their differences were worse than predicting none (1.04 against 0.54 J/m²). The dipole is unchecked. Where two metals' barriers were calculated to differ by 0.65 eV or more, the measured difference was typically a third of that, so a ranking of metals is the calculation's, and may not hold in real contacts. The 25 electron barriers that were calculated at 0.6 eV or less, with 1.5 eV or more for holes, were 0.5 eV too low on average. About a fifth of the library was added after this comparison: most of its magnets, ordered alloys and semimetals, every crystal of over 24 atoms, and those with Pr, Nd or a noble gas. Eleven electron barriers with those metals, seven of them Cr's, were then 0.77 eV off, or 0.43 without Cr on BN, which was 2.2 eV too low. Three more were stopped unfinished.", "properties": {"electron barrier": {"bar": "missed, with an error in a change of substrate of 0.63 eV, against a bar of 0.40 and 1.31 for predicting no change", "least_change_taken_as_resolved": "0.65 eV"}, "hole barrier": {"bar": "missed, with an error in a change of substrate of 0.80 eV, against a bar of 0.40 and 1.71 for predicting no change", "least_change_taken_as_resolved": "0.8 eV"}}, "failed": {"a barrier's change between two metals on one substrate": "an error of 0.44 eV, against a bar of 0.40 and 0.38 for predicting no change", "work of separation": "an error in a change of 1.04 J/m², against a bar of 0.45 and 0.54 for predicting no change"}}, "known_limit": "Against measurements of liquid metals on crystals with a gap, this method's works of separation did worse than predicting no change. They are those of ideal, clean faces, and can be many times the measured ones, above all on diamond, SiC and nitrides.", "no_result": "In the learned potential PET-MAD the two crystals' atoms mix at once, so the search found no abrupt interface.", "run_times": ["HSE06 band edges of a bulk crystal in our DFT code (8 atoms): 14 s on 16 vCPUs (Intel Xeon).", "r²SCAN+rVV10 potentials and edges of a bulk crystal in our DFT code (8 atoms): 8 s on 16 vCPUs (Intel Xeon)."]}